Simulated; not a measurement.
{"reaction": "Co(tmeda)Cl2 + HCOOH → Co(tmeda)(HCOO)Cl + HCl", "what": "Protolysis in the gas: the HCOO of HCOOH takes the place of Cl on Co, and that leaves with its H.", "abbreviations": {"tmeda": "tetramethylethylenediamine, C6H16N2", "HCOO": "formate"}, "about": "One reaction of two uncharged molecules in the gas. The first is a precursor for atomic layer or chemical vapour deposition, a fragment of one or the product of its earlier exchanges, and the other a co-reactant, etchant, by-product or radical that it may meet. Such reactions run where doses overlap, and are only analogues of those on a surface. The reaction was listed by rule, so the same pair may react faster in another way, and its molecules may never have been made. Each is taken as a monomer, though some, such as BH3 and many of Al's, dimerise. Formulas show which atoms are joined, and no multiple bonds.", "method": {"program": "PySCF 2.15.1, in Gaussian basis sets with density fitting. Elements beyond Kr have scalar-relativistic core potentials, and lighter ones no relativity.", "search": "The learned potential OrbMol-v2 searched each molecule's shapes, conformers and spins. It sought the path from random guesses with the bonds half made, and by drawing the free molecules together, and followed each saddle down on both sides. Isomers of one complex are taken to interconvert freely.", "structures": "The lowest few forms of each molecule and the lowest path's saddles were relaxed in ωB97X-D3(BJ), in def2-TZVP with def2-SVP on C and H. So were that path's intermediates, and the reactants' complex and the deepest one where the potential binds them by over 34 kJ/mol, in one whole spin. That functional also gave the harmonic vibrations (by finite differences), the dipoles, the Mayer bond orders and the Hirshfeld charges, whose free atoms are spherical, spin-restricted Hartree–Fock ones.", "energies": "Single points on those structures in def2-TZVPD, with no counterpoise correction. ωB97M-V is the main method, and each molecule has the spin that is lowest in it. Open shells are unrestricted, and so is a singlet saddle, pair's complex or molecule with a partly filled d shell, where ωB97X-D3(BJ) finds that lower. Those states were tested for stability only in that functional, from which the others start. The d⁰ molecules of Cr, Ru and Os were tested too, unless a doubt says otherwise, but are taken as open shells only where all four functionals prefer that by 8 kJ/mol or more, since exact exchange favours it. Other singlet molecules are restricted and untested. r²SCAN has no exact exchange, and usually puts barriers too low. Spin–orbit coupling is left out, but for the levels of free O, OH and halogen atoms, which are from separate first-order PBE0 runs in our DFT code.", "thermal_terms": "Ideal gases at 1 bar, of rigid rotors with unscaled harmonic vibrations, each in one conformer. The entropy of modes under about 100 cm⁻¹ is damped by Grimme's formula. All the methods share these terms.", "rates": "Transition-state theory from the free reactants over each saddle, with Eckart's tunnelling. That is in series with their meeting, as hard spheres 5 Å across, and with the products' parting, by detailed balance with such a meeting (or for a single product, with its falling apart at kT/h). They're forward rates, in the limit of high pressure, with any complex in a steady state. An error of 10 kJ/mol changes one eightfold at 300 °C. The shared entropies' error can be tenfold too, and isn't in the spread."}, "known_errors": ["Against measurements on small molecules, ωB97M-V missed three of our five marks. Its reaction enthalpies are off by 7 kJ/mol on average (8%) in 27 cases with no transition metal, which passed, and by 20 (24%) in 14 with one, which missed. Its 16 rates of abstraction are off threefold on average, which passed. Its 12 other rates are off twentyfold, and their changes between like cases by 106%, which missed. The worst are its only two of transition metals: Ti(NMe2)4 with NH3 is ten million times too slow, for no known reason, and Fe(CO)4 with H2, which changes spin, 20,000 times too fast. Its 20 activation energies are off by 7 kJ/mol (42%), which missed. In that order CCSD(T), which lacks that Ti case, is off by 6%, 16%, elevenfold, eightfold and 21%. Four more cases have no calculated rate. Nearly all the rates are of silanes and germanes, and none is of Mo, W, Ru, Rh or Ir, nor of an exchange between centres, a silylation, an addition to an oxo or a transfer of O.", "In 47 random cases with a rate, most of them small, a separate search from other random starts gave one over ten times higher in 1 (2%), by 300,000 times, and over ten times lower in 2.", "DFT refines only the potential's lowest saddle for a stage, unless that fails. "], "molecules": {"Co(tmeda)Cl2": {"spin": "quartet", "reacting_bonds": ["Co–Cl 2.21 Å, order 0.85"], "charges_e": ["Co +0.26"], "dipole_D": 8.75, "symmetry_number": 2}, "HCOOH": {"spin": "singlet", "reacting_bonds": ["H–O 0.97 Å, order 0.95"], "dipole_D": 1.52, "symmetry_number": 1}, "Co(tmeda)(HCOO)Cl": {"spin": "quartet", "reacting_bonds": ["Co–O 1.95 Å, order 0.56; summed over that group's 2 donor atoms, 0.65"], "charges_e": ["Co +0.33"], "dipole_D": 6.8, "symmetry_number": 1}, "HCl": {"spin": "singlet", "reacting_bonds": ["H–Cl 1.28 Å, order 0.99"], "dipole_D": 1.26, "symmetry_number": 1}}, "reaction_enthalpy_at_298_K_kJ_mol": {"ωB97M-V": 28.3, "PW6B95-D3(BJ)": 29.5, "PBE0-D3(BJ)": 33.3, "r²SCAN-D4": 29.1, "range": "5.0 kJ/mol, 17% of their mean size", "signs": "agree"}, "of_which_zero_point_kJ_mol": -11.3, "reaction_entropy_at_298_K_J_mol_K": -24.1, "ωB97M-V_reaction_free_energy_at_1_bar_kJ_mol": {"100 °C": 37.6, "200 °C": 40.2, "300 °C": 42.7, "400 °C": 45.2}, "paths": [{"whole_spin": "quartet", "tries": 152, "path": "The lowest that one search found. A lower one may exist.", "another_search": "Those tries were in two searches, and the other's path is 2.4 powers of ten slower at 300 °C in ωB97M-V.", "stages": [{"no_barrier": "On the potential the free products can fall together into the reactants' complex with no barrier. ωB97X-D3(BJ) single points at 22 places on that approach, from +3 to -88 kJ/mol over those molecules in their lowest spins, show none over 4 kJ/mol, though one between two of them wouldn't show, and that functional and basis tend to bind more than ωB97M-V does."}], "lowest_complexes_found": [{"what": "the reactants' complex", "enthalpy_over_the_free_reactants_at_298_K_kJ_mol": {"ωB97M-V": -58.5, "PW6B95-D3(BJ)": -54.5, "PBE0-D3(BJ)": -53.7, "r²SCAN-D4": -55.7, "range": "4.8 kJ/mol, 9% of their mean size", "signs": "agree"}, "entropy_at_298_K_J_mol_K": -167.1, "parting": ["Co–Cl 2.29 Å, order 0.68", "H–O 1.00 Å, order 0.87"], "forming": ["Co–O 2.39 Å, order 0.16", "H–Cl 2.05 Å, order 0.15"], "charge_on_the_first_reactants_atoms_e": -0.03, "spin_on_them": 2.97}]}], "rates": {"caution": "Some of these results are doubtful; see the notes after them.", "no_saddle": "The methods enter only by the reaction's free energy, so their agreement says nothing of the rate's error.", "°C": [100, 200, 300, 400], "log10_rate_constant_cm3_per_molecule_and_s": {"ωB97M-V": [-14.7, -13.8, -13.2, -12.8], "PW6B95-D3(BJ)": [-14.8, -13.9, -13.3, -12.9], "PBE0-D3(BJ)": [-15.4, -14.3, -13.7, -13.2], "r²SCAN-D4": [-14.8, -13.9, -13.3, -12.8], "range": [0.7, 0.5, 0.5, 0.4]}, "ωB97M-V_log10_chance_per_collision": [-5.2, -4.4, -3.9, -3.5], "ωB97M-V_limited_at_300_°C_by": "the products' parting, so this is only a ceiling, and the need to line up can make the real rate far lower", "notes_on_the_results": {"caution": ["The other search's path has a saddle, whose enthalpy in ωB97M-V is -1 kJ/mol over the free reactants, and gives a log10 rate constant of -15.6 at 300 °C. The path here may go through as narrow a pass, whose entropy its ceiling leaves out, so the real rate may be as low as that."]}}, "doubts": ["Some of these results are doubtful; see the notes after them."], "notes_on_the_results": {"doubts": ["The other search's path has a saddle, whose enthalpy in ωB97M-V is -1 kJ/mol over the free reactants, and gives a log10 rate constant of -15.6 at 300 °C. The path here may go through as narrow a pass, whose entropy its ceiling leaves out, so the real rate may be as low as that."]}, "run_times": ["search over shapes, conformers and spins, with the learned potential OrbMol-v2, 2 runs (27 to 30 atoms): 89 to 178 s each on 16 vCPUs (AMD EPYC, Intel Xeon).", "ωB97X-D3(BJ) relaxations and vibrations, and single points in four functionals, in PySCF, 2 runs (27 to 30 atoms): 9,839 to 20,362 s each on 16 vCPUs (AMD EPYC).", "search over shapes, conformers and spins, with the learned potential OrbMol-v2, 2 runs (2 to 5 atoms): 10 to 21 s each on 4 vCPUs (AMD EPYC).", "ωB97X-D3(BJ) relaxations and vibrations, and single points in four functionals, in PySCF, 2 runs (2 to 5 atoms): 8 to 63 s each on 4 vCPUs (AMD EPYC).", "search for a reaction's path, with the learned potential OrbMol-v2, 2 runs (32 atoms): 1,530 to 1,900 s each on 16 vCPUs (AMD EPYC).", "ωB97X-D3(BJ) saddle search and vibrations, and single points in four functionals, in PySCF (32 atoms): 5,476 s on 32 vCPUs (AMD EPYC).", "ωB97X-D3(BJ) relaxation of a complex, its vibrations, and single points in four functionals, in PySCF, 2 runs (32 atoms): 7,364 to 14,104 s each on 32 vCPUs (AMD EPYC, Intel Xeon).", "ωB97X-D3(BJ) single points along a path, in PySCF (32 atoms): 8,686 s on 32 vCPUs (AMD EPYC)."]}